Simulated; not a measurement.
{"property": "nucleation of a metal on a surface: a small cluster", "metal": "Re", "atoms": 3, "substrate": "bare RuO₂(110)", "series": ["Re clusters on bare RuO₂(110), by the number of atoms", "Clusters of 3 atoms on bare RuO₂(110), by the metal", "Clusters of 3 Re atoms, by the substrate"], "slab": "The slab was cut from the bulk crystal, with 3 trilayers. The lowest is held at the bulk's places. Its cell has 108 atoms. This slab's lowest state is magnetic in r²SCAN+rVV10, and more weakly so in RPBE, which wasn't checked against a measurement.", "method": "Plane-wave PAW DFT, with a dipole correction, a 3×3 k-mesh and 0.15 eV of Gaussian smearing, from which the energies are extrapolated to none. PBEsol (cutoff 510 eV) chose the structures. r²SCAN+rVV10 (570 eV) and RPBE (510 eV) relaxed those again wherever they give a value, with no wider search. All are on r²SCAN+rVV10's lattice. In the DFT code each final energy had a search for lower electronic states with collinear spins, which doesn't try every magnetic order. There is no spin–orbit, zero-point or thermal term, and no vibrations were calculated. The free atom is in each method's lowest state, which needn't be the real atom's.", "search": "The learned potentials PET-MAD-S v1.6.0 and PET-OMat-S v1.0.0 (with D3) and a third one relaxed 530 random, grown and altered starts, and any that split or came within 4.3 Å of its periodic image was dropped. PBEsol at 450 eV on a 2×2 k-mesh shifted off Γ began to relax 8 of their low structures, and went on with 1, of which 1 had the full settings. A potential also chose some of the relaxations' steps, but every structure here ends on DFT's own forces (at most 0.06 eV/Å, or 0.08 in the other relaxed methods).", "definitions": "On the learned potentials most of this metal's clusters break bonds of this surface, so flat and heaped ones aren't compared. The energies are of the lowest structure that was met by relaxing clusters onto the surface, and include any reaction, so the binding against free atoms is only a lower bound. A positive binding is a gain.", "known_errors": "This method missed our own marks against measurements. In r²SCAN+rVV10, dimers' binding on metals had a median error of 47% (0.09 eV; always guessing the measured median gives 34%), too strong in 6 of 14, with the right sign in 10 of 11 changes over 0.1 eV. Lone atoms' binding, nearly all on metals, had a median error of 26% (0.53 eV; always guessing the measured median gives 15%), too strong in 21 of 26, with the right sign in 48 of 62 changes over 0.1 eV. Whether the flat cluster of six is the lower gave the observed wetting in 50 of 59 pairs, and wrongly said 'wets' in 9 and 'does not wet' in 0, while guessing that metals alone are wetted gets 50. No nitride, silica or passivated face was among these. A search of twice the effort from another seed, on 5 random pairs of this sort, ended over 0.1 eV lower for 3 of 10 structures and as much higher for 1 (by at most 0.6 eV, or 4% of that one's binding against free atoms).", "doubts": ["Some of these results are doubtful; see the notes after them."], "energies_eV": {"energy per atom over the bulk metal": {"PBEsol": 0.69, "r²SCAN+rVV10": 0.88, "RPBE": 0.34}, "binding per atom, against free atoms": {"PBEsol": 8.1, "r²SCAN+rVV10": 7.08, "RPBE": 6.7}}, "structures_in_PBEsol": {"surface_cell_ang": [[11.25, 0.0], [-4.16, 10.45]], "lowest": {"shape": "planar", "distances_between_neighbours_ang": [2.41, 2.63, 2.85], "each_atom's_nearest_in_the_slab_ang": ["O 1.79, O 2.02", "O 1.78, O 1.93", "O 1.77, O 1.88"], "heights_over_the_clean_slab's_highest_atom_but_H_ang": [-0.53, 0.41, 0.8], "slab_bonds_parted": {"O–Ru": 7}, "largest_move_of_a_slab_atom_but_H_ang": 2.83, "bader_charge_e": 3.59, "atoms'_Hirshfeld_moments_muB": [0.0, 0.0, 0.0], "moment_of_the_cell_muB": 2.6, "work_function_eV": 5.45, "binding_within_the_cluster_lifted_off_and_frozen_eV": 6.68, "binding_of_that_frozen_cluster_to_the_slab_eV": 17.61, "distance_to_its_periodic_image_ang": 8.9, "atoms_from_its_middle_ang": ["Re -0.85 0.79 -0.76", "Re 1.57 0.43 0.18", "Re -0.72 -1.22 0.57"], "nearest_slab_atoms_ang": ["O -2.47 -1.40 0.76", "O 2.52 1.91 0.46", "O -1.49 1.97 0.43", "O 0.90 -0.86 1.45", "O -1.09 1.71 -2.54", "Ru 2.88 -0.88 -1.20", "Ru -0.28 -2.56 -1.36", "Ru 0.94 1.57 -2.14", "Ru -2.44 2.72 -1.24", "Ru -2.71 -0.94 -1.37", "O -3.45 1.01 -1.27", "O 1.75 -0.10 -2.64", "O 3.97 0.75 -1.46", "O -2.21 -2.79 -1.48", "Ru 3.15 2.56 -1.44", "O 1.74 -2.49 -1.25"]}}, "lone_adatom": {"in_PBEsol": {"each_atom's_nearest_in_the_slab_ang": ["O 1.71, O 1.77, O 1.95"], "heights_over_the_clean_slab's_highest_atom_but_H_ang": [0.31], "slab_bonds_parted": {"O–Ru": 3}, "largest_move_of_a_slab_atom_but_H_ang": 2.67, "bader_charge_e": 1.79, "atoms'_Hirshfeld_moments_muB": [0.0], "moment_of_the_cell_muB": 5.2, "work_function_eV": 5.42}}, "free_atom's_unpaired_electrons": {"PBEsol": 5.0, "r²SCAN+rVV10": 5.0, "RPBE": 5.0}, "bulk_metal_cohesive_energy_eV": {"PBEsol": 8.79, "r²SCAN+rVV10": 7.96, "RPBE": 7.05}, "clean_slab_in_PBEsol": {"work_function_eV": 5.39}, "other_runs": "Those of the lone adatom, the clean slab and the other references are in this pair's record of two atoms, and each smaller cluster's in its own.", "notes_on_the_results": {"doubts": ["Where a surface reacts, a wider search often finds a lower lone adatom, and this one has had none. So no binding of a lone adatom, or against one, is given.", "On the learned potentials, bonds of the slab parted under 87% of the clusters of four that were let down on it. Such structures are many, so a lower one may well have been missed, for the lone adatom too.", "The clean slab is magnetic in PBEsol, r²SCAN+rVV10 and RPBE, which may be an artefact, and the energies there include whatever of that magnetism the metal quenches."]}, "run_times": ["relaxations with a learned potential, and not DFT, 2 runs (111 atoms): 13 to 35 s each on one shared H100.", "search for a cluster's structures on the learned potential PET-MAD-S v1.6.0 (111 atoms): 2,348 s on 8 vCPUs (AMD EPYC).", "search for a cluster's structures on the learned potential PET-OMat-S v1.0.0 (111 atoms): 1,361 s on 8 vCPUs (AMD EPYC).", "PBEsol points of a first look at a cluster, in the DFT code, 5 runs (111 atoms): 17 to 26 s each on one H100.", "PBEsol points of a first look at a cluster (first steps chosen on PET-OMat-S v1.0.0, corrected to them), in the DFT code, 2 runs (111 atoms): 36 to 38 s each on one H100.", "PBEsol points of a first look at a cluster (first steps chosen on PET-MAD-S v1.6.0, corrected to them), in the DFT code (111 atoms): 29 s on one H100.", "PBEsol points that relax a cluster (first steps chosen on PET-OMat-S v1.0.0, corrected to them), in the DFT code (111 atoms): 24 s on one H100.", "PBEsol points that relax a cluster, with the search for lower states (first steps chosen on PET-OMat-S v1.0.0, corrected to them), in the DFT code (111 atoms): 78 s on one H100.", "r²SCAN+rVV10 points that relax a cluster, with the search for lower states (first steps chosen on PET-OMat-S v1.0.0, corrected to them), in the DFT code (111 atoms): 113 s on one H100.", "RPBE points that relax a cluster, with the search for lower states (first steps chosen on PET-OMat-S v1.0.0, corrected to them), in the DFT code (111 atoms): 108 s on one H100.", "PBEsol single points of a cluster lifted off its slab, with the search for lower states, in the DFT code (3 atoms): 10 s on one H100."]}